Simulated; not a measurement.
{"formula": "Ag2WS4", "space_group": "I-42m", "property": "effective masses", "method": {"name": "r²SCAN+rVV10 without spin–orbit coupling or phonons, as the bare bands' conductivity masses, averaged over each edge's carriers at 300 K", "program": "The DFT code and BoltzTraP2 26.3.1", "known_error": "In our tests against HSE06 with spin–orbit coupling, r²SCAN's mean masses were 8% off for the electrons of 12 semiconductors and 13% off for the holes of nine, which were mostly too light."}, "notes": ["A carrier's mass is the harmonic mean over directions.", "The distance to the next band is the least at one k-point, among the states within 0.1 eV of the edge.", "Spin–orbit coupling on its heavy atoms can change the masses markedly.", "Coordinates of k are in the reciprocal axes of the conventional cell.", "The remaining notes are on the crystal's structure and ground state.", "r²SCAN+rVV10 puts Cu's and Ag's filled d levels too high, so such a compound's gap is typically 0.6 to 1.1 eV too narrow, and can close."], "caution": "Some of these results are doubtful; see the notes after them.", "values": {"electron_mass_mₑ": 2.0, "electron_masses_by_direction_mₑ": {"in the ab plane": 2.6, "along c": 1.3}, "electron_density_of_states_mass_mₑ": 2.9, "effective_density_of_conduction_states_at_300_K_per_cm3": 1.2e+20, "conduction_bottom_at": "zone-boundary point k = (0, 0, 1)", "distance_to_the_next_conduction_band_eV": 0.0, "hole_mass_mₑ": 1.2, "hole_masses_by_direction_mₑ": {"in the ab plane": 0.78, "along c": 39}, "hole_density_of_states_mass_mₑ": 3.3, "effective_density_of_valence_states_at_300_K_per_cm3": 1.5e+20, "valence_top_at": "zone-boundary point k = (0.5, 0.5, 0)", "distance_to_the_next_valence_band_eV": 0.22}, "structure": {"cell": {"a": 5.911, "c": 9.596}, "sites": [["Ag", "4c", 0, 0.5, 0], ["W", "2a", 0, 0, 0], ["S", "8i", 0.2115, 0.2115, 0.1429]], "relaxed_in": "r²SCAN+rVV10", "starting_structure": "a guess, made by putting other elements into another crystal's structure, and relaxing or resizing it with learned potentials"}, "ground_state": {"method": "r²SCAN+rVV10", "program": "dft", "energy_above_hull_meV_per_atom": 106, "magnetic_order": "none"}, "notes_on_the_results": {"notes": ["HSE06 puts the conduction bottom at Γ, so the electrons' masses may differ from these.", "The remaining notes are on the crystal's structure and ground state.", "Only estimates put some other structures of this formula higher, so one may still be lower. They rest partly on a stored DFT result in the DFT code's r²SCAN, shifted by a fit to the scale of the DFT code's r²SCAN+rVV10, and partly on a structure that a learned potential relaxed, and DFT didn't."]}, "run_times": {"this_property": ["r²SCAN+rVV10 single point with band energies, 2 runs (7 atoms, 75 k-points): 13 s (bands at 40 k-points) and 15 s (bands at 67 k-points) on 4 vCPUs (Intel Xeon).", "r²SCAN+rVV10 single point with band energies, 4 runs (7 atoms, 75 k-points): from 10 s (bands at 232 k-points) to 22 s (bands at 320 k-points) on 16 vCPUs, summing to 57 s.", "BoltzTraP2, band interpolation and Boltzmann transport (7 atoms, 5 bands, 545 irreducible k-points): 18 s on 4 vCPUs (Intel Xeon).", "Together these used 18 vCPU-minutes."]}}